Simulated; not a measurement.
{"formula": "Y3ScS6", "space_group": "P2_1/m", "property": "phonon spectrum", "method": {"name": "harmonic phonons by finite displacements in r²SCAN", "program": "The DFT code for the forces and phonopy 4.13 for the interpolation, with our own scripts for the force constants and sums", "known_error": "In our tests of r²SCAN on insulators without moments, the highest optical frequency at Γ, without any longitudinal shift, was typically 1.3% from the measured one (91 crystals) and the entropy at 298 K 1.2% (62), with nine in ten within about 6 and 4%, but one soft polar mode was 30% too low."}, "notes": ["The force constants are from frozen waves at 8 distinct wavevectors, on a superlattice that is at least 7 Å across.", "The LO–TO splitting is from Born charges and ε∞ found by perturbation theory with r²SCAN.", "The optical frequencies at Γ are without the shift of the longitudinal modes.", "On a superlattice under 10 Å across the displacements may be off by 5% or more, since it has few of the long waves on which they rest.", "The sums over the modes are given whether or not the crystal survives to each temperature, and leave out anharmonicity and thermal expansion.", "An instability between the calculated wavevectors could be missed, as could a weak one to a uniform strain.", "The Debye temperature is that of a Debye spectrum with the same mean frequency, and can lie far from the usual one, which rests on the sound waves.", "The dispersion's lines are in the reciprocal axes of the conventional cell, and run from Γ up to the wave that doubles the primitive cell. A point with * is interpolated, which is least sure for the lowest branches, and can make a real mode imaginary. At ζ = 0 the longitudinal modes have their shift for that direction. On a superlattice under 10 Å across, a low mode with * can be off by half or more, as one was in our test of HfVGe.", "Wavevectors q are in the reciprocal axes of the conventional cell.", "The remaining notes are on the crystal's structure and ground state.", "The gap in r²SCAN is typically 20 to 30% too narrow, by our tests."], "structure": {"cell": {"a": 10.799, "b": 3.874, "c": 11.169, "beta": 108.26}, "sites": [["Y", "2e", 0.0471, 0.25, 0.1974], ["Y", "2e", 0.4388, 0.25, 0.3343], ["Y", "2e", 0.6845, 0.25, 0.0089], ["Sc", "2e", 0.1538, 0.25, 0.5825], ["S", "2e", 0.1107, 0.25, 0.9585], ["S", "2e", 0.3858, 0.25, 0.56], ["S", "2e", 0.4787, 0.25, 0.1131], ["S", "2e", 0.7447, 0.25, 0.7752], ["S", "2e", 0.8099, 0.25, 0.2633], ["S", "2e", 0.92, 0.25, 0.5908]], "relaxed_in": "r²SCAN", "starting_structure": "a guess, made by putting other elements into another crystal's structure, and relaxing or resizing it with learned potentials"}, "values": {"has_imaginary_modes": false, "highest_frequency_cm-1": 383, "optical_frequencies_at_gamma_cm-1": [62, 75, 79, 80, 86, 88, 95, 98, 100, 101, 107, 107, 128, 134, 150, 158, 165, 172, 172, 179, 180, 186, 189, 193, 196, 205, 207, 208, 214, 215, 220, 221, 222, 228, 229, 233, 238, 242, 244, 251, 252, 252, 254, 254, 255, 274, 275, 285, 292, 306, 307, 317, 324, 325, 351, 356, 360], "highest_longitudinal_frequency_at_gamma_cm-1": 383, "frequencies_at_zone_boundary_cm-1": {"q = (0, 0, 1/2)": [41, 46, 48, 55, 64, 77, 85, 85, 92, 92, 93, 96, 100, 107, 108, 112, 133, 134, 156, 173, 173, 179, 179, 181, 189, 194, 196, 208, 208, 212, 214, 215, 218, 219, 220, 226, 226, 233, 236, 237, 237, 242, 247, 252, 253, 254, 254, 273, 278, 284, 290, 290, 311, 315, 317, 321, 344, 349, 365, 377], "q = (1/2, 0, 0)": [42, 48, 49, 53, 70, 73, 76, 82, 94, 95, 96, 99, 100, 107, 107, 113, 122, 145, 156, 159, 173, 175, 179, 185, 192, 195, 196, 203, 204, 208, 211, 218, 218, 220, 223, 223, 226, 228, 228, 240, 240, 249, 251, 252, 253, 253, 255, 266, 278, 284, 285, 303, 310, 316, 318, 336, 341, 349, 364, 368], "q = (1/2, 0, 1/2)": [48, 50, 62, 62, 65, 73, 78, 80, 84, 87, 99, 102, 105, 105, 107, 109, 141, 141, 148, 151, 168, 179, 181, 190, 194, 196, 198, 204, 207, 208, 213, 214, 215, 218, 220, 224, 228, 229, 230, 235, 240, 242, 251, 252, 253, 254, 262, 272, 278, 288, 289, 291, 306, 313, 321, 329, 339, 349, 363, 379], "q = (1/2, 1/2, 1/2)": [85, 85, 94, 94, 104, 104, 106, 106, 123, 123, 131, 131, 132, 132, 149, 149, 153, 153, 173, 173, 181, 181, 191, 191, 201, 201, 204, 204, 211, 211, 220, 220, 224, 224, 228, 228, 236, 236, 243, 243, 255, 255, 257, 257, 262, 262, 276, 276, 278, 278, 281, 281, 299, 299, 311, 311, 322, 322, 331, 331], "q = (0, 1/2, 1/2)": [87, 87, 95, 95, 101, 101, 108, 108, 124, 124, 129, 129, 134, 134, 141, 141, 163, 163, 168, 168, 183, 183, 194, 194, 199, 199, 203, 203, 212, 212, 218, 218, 220, 220, 227, 227, 240, 240, 244, 244, 252, 252, 259, 259, 265, 265, 271, 271, 276, 276, 288, 288, 299, 299, 313, 313, 318, 318, 332, 332], "q = (1/2, 1/2, 0)": [87, 87, 94, 94, 107, 107, 110, 110, 118, 118, 128, 128, 131, 131, 146, 146, 160, 160, 172, 172, 179, 179, 186, 186, 204, 204, 205, 205, 215, 215, 216, 216, 224, 224, 230, 230, 235, 235, 245, 245, 246, 246, 260, 260, 264, 264, 274, 274, 282, 282, 283, 283, 298, 298, 311, 311, 322, 322, 331, 331], "q = (0, 1/2, 0)": [88, 88, 95, 95, 105, 105, 109, 109, 118, 118, 127, 127, 133, 133, 141, 141, 164, 164, 173, 173, 184, 184, 191, 191, 195, 195, 204, 204, 213, 213, 220, 220, 222, 222, 225, 225, 240, 240, 244, 244, 252, 252, 258, 258, 263, 263, 271, 271, 279, 279, 287, 287, 299, 299, 314, 314, 318, 318, 331, 331]}, "dispersion_cm-1": {"(ζ, 0, 0)": {"ζ = 0": [0, 0, 0, 62, 75, 79, 80, 86, 88, 95, 98, 101, 101, 107, 107, 128, 133, 150, 158, 165, 172, 172, 179, 180, 186, 193, 193, 196, 206, 207, 211, 214, 215, 220, 221, 222, 229, 233, 238, 241, 242, 244, 252, 253, 254, 254, 255, 270, 274, 285, 290, 306, 307, 315, 324, 324, 350, 356, 360, 360], "ζ = 1/4*": [24, 26, 49, 60, 72, 73, 75, 77, 88, 98, 98, 100, 105, 107, 112, 116, 132, 150, 154, 164, 172, 174, 179, 179, 189, 195, 196, 197, 207, 207, 212, 213, 217, 220, 222, 223, 226, 231, 238, 239, 241, 247, 250, 251, 253, 254, 255, 268, 277, 284, 287, 305, 309, 316, 318, 331, 346, 353, 361, 366], "ζ = 1/2": [42, 48, 49, 53, 70, 73, 76, 82, 94, 95, 96, 99, 100, 107, 107, 113, 122, 145, 156, 159, 173, 175, 179, 185, 192, 195, 196, 203, 204, 208, 211, 218, 218, 220, 223, 223, 226, 228, 228, 240, 240, 249, 251, 252, 253, 253, 255, 266, 278, 284, 285, 303, 310, 316, 318, 336, 341, 349, 364, 368]}, "(0, ζ, 0)": {"ζ = 0": [0, 0, 0, 62, 75, 79, 80, 86, 88, 95, 98, 101, 101, 107, 107, 128, 133, 150, 158, 165, 171, 172, 180, 185, 186, 189, 193, 196, 205, 208, 214, 215, 220, 221, 222, 228, 229, 232, 238, 242, 244, 244, 251, 253, 254, 254, 255, 274, 275, 285, 292, 306, 307, 317, 324, 325, 350, 351, 356, 360], "ζ = 1/4*": [57, 65, 81, 88, 99, 99, 100, 110, 118, 119, 121, 128, 130, 132, 137, 140, 153, 154, 163, 165, 168, 169, 180, 184, 189, 189, 195, 203, 206, 211, 213, 216, 223, 223, 228, 230, 235, 239, 241, 243, 245, 250, 255, 257, 259, 264, 266, 271, 278, 278, 280, 295, 297, 308, 314, 321, 329, 331, 339, 348], "ζ = 1/2": [88, 88, 95, 95, 105, 105, 109, 109, 118, 118, 127, 127, 133, 133, 141, 141, 164, 164, 173, 173, 184, 184, 191, 191, 195, 195, 204, 204, 213, 213, 220, 220, 222, 222, 225, 225, 240, 240, 244, 244, 252, 252, 258, 258, 263, 263, 271, 271, 279, 279, 287, 287, 299, 299, 314, 314, 318, 318, 331, 331]}, "(0, 0, ζ)": {"ζ = 0": [0, 0, 0, 62, 75, 79, 80, 86, 88, 95, 98, 101, 101, 107, 107, 129, 133, 150, 161, 165, 172, 179, 180, 180, 186, 189, 193, 196, 207, 207, 214, 215, 220, 220, 221, 222, 229, 233, 236, 238, 242, 244, 251, 252, 253, 254, 255, 274, 274, 285, 288, 302, 307, 309, 318, 324, 332, 356, 360, 382], "ζ = 1/4*": [23, 26, 47, 59, 68, 71, 81, 85, 87, 94, 95, 101, 104, 107, 109, 131, 133, 134, 158, 167, 174, 176, 179, 183, 187, 194, 196, 200, 208, 211, 213, 216, 217, 220, 221, 223, 229, 233, 236, 238, 241, 243, 247, 252, 253, 254, 255, 274, 276, 285, 288, 296, 311, 312, 318, 320, 338, 354, 362, 379], "ζ = 1/2": [41, 46, 48, 55, 64, 77, 85, 85, 92, 92, 93, 96, 100, 107, 108, 112, 133, 134, 156, 173, 173, 179, 179, 181, 189, 194, 196, 208, 208, 212, 214, 215, 218, 219, 220, 226, 226, 233, 236, 237, 237, 242, 247, 252, 253, 254, 254, 273, 278, 284, 290, 290, 311, 315, 317, 321, 344, 349, 365, 377]}}, "density_of_states": {"bin_width_cm-1": 20, "percent_of_modes": [0, 0, 1, 3, 7, 7, 6, 5, 6, 8, 10, 11, 10, 8, 5, 5, 5, 2, 1, 0]}, "mean_frequency_cm-1": 205, "mean_frequency_by_element_cm-1": {"Y": 145, "Sc": 203, "S": 235}, "debye_temperature_of_the_mean_frequency_K": 392, "widest_gap_cm-1": 0, "zero_point_energy_meV_per_atom": 38.1, "vibrational_free_energy_meV_per_atom": {"50 K": 38, "100 K": 35, "200 K": 21, "298 K": -4, "600 K": -123, "1000 K": -338}, "vibrational_entropy_J_per_K_mol_atoms": {"50 K": 2.0, "100 K": 8.0, "200 K": 19.9, "298 K": 28.6, "600 K": 45.2, "1000 K": 57.8}, "isochoric_heat_capacity_J_per_K_mol_atoms": {"50 K": 4.7, "100 K": 13.1, "200 K": 20.6, "298 K": 22.8, "600 K": 24.4, "1000 K": 24.7}, "isochoric_specific_heat_at_298_K_J_per_g_K": 0.452, "mean_on_site_force_constant_N_per_m": {"Y": 131, "Sc": 125, "S": 112}, "rms_displacement_along_one_axis_at_298_K_Å": {"Y": 0.084, "Sc": 0.088, "S": 0.085}, "rms_displacement_along_one_axis_at_0_K_Å": {"Y": 0.04, "Sc": 0.047, "S": 0.051}, "rms_displacement_by_axis_at_298_K_Å": {"Y": {"a": 0.087, "b": 0.079, "c": 0.088}, "Sc": {"a": 0.083, "b": 0.091, "c": 0.089}, "S": {"a": 0.083, "b": 0.087, "c": 0.086}}}, "ground_state": {"method": "r²SCAN", "program": "dft", "energy_above_hull_meV_per_atom": 12, "magnetic_order": "none"}, "notes_on_the_results": {"notes": ["The zone's boundary is listed only where a wave doubles the cell. The softest mode there has 68% of its kinetic energy on Y and 31% on S, and moves the atoms mostly along b.", "The spectrum has no gap wider than 6 cm⁻¹."]}, "run_times": {"this_property": ["r²SCAN single point, 161 runs: from 12 s (20 atoms, 64 k-points) to 55 s (40 atoms, 32 k-points) on 16 vCPUs, summing to 81 min.", "r²SCAN DFPT permittivity and Born charges with their ground state (20 atoms, 48 k-points, further k-points of its own for the field's response): 59 s on 16 vCPUs (AMD EPYC).", "phonopy, phonon spectrum and thermal properties from given force constants (20 atoms): 4 s on 4 vCPUs (AMD EPYC).", "phonopy, phonon density of states from given force constants (20 atoms): 3 s on 4 vCPUs (AMD EPYC).", "phonopy, phonon dispersion from given force constants (20 atoms): 2 s on 4 vCPUs (AMD EPYC).", "Together these used 22 vCPU-hours."]}}